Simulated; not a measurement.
{"series": "Guests at the Σ5 (210)[001] symmetric tilt boundary of Mo (bcc)", "what_changes": "the guest", "about": "These values are gathered from the members' own records, and the series may have further members that aren't given here. A pair of members is compared in the methods that have both. The methods disagree on it if two put it in opposite orders, each by more than any stated margin, and it's otherwise too close to tell if one is within that margin. Signs are counted likewise. A percentage is null where the mean size is within the margin. Agreement between methods doesn't show that they're right.", "quantities": [{"quantity": "segregation energy, in eV: the guest's lowest form at the boundary less its lowest in the bulk, so negative where it's bound", "methods_and_checks": [{"for": ["H", "Li", "Be", "B", "C", "N", "O", "F", "Na", "Mg", "Al", "Si", "P", "S", "Cl", "Ar", "Ca", "Sc", "Ti", "V", "Ni", "Cu", "Zn", "Ga", "Ge", "As", "Se", "Br", "Y", "Zr", "Nb", "Ru", "Rh", "Pd", "Ag", "In", "Sn", "Sb", "La", "Hf", "Ta", "W", "Re", "Pt", "Au", "Pb", "Bi"], "about": "r²SCAN relaxations, from a learned potential's search, with the other methods as single points on those structures, scaled to their own lattices. They're at 0 K, with one guest in a small periodic cell. In our tests on 14 cases in metals, twice the area moved the lowest segregation energy by 0.04 eV on average (6% of the mean size, and at most 0.20 eV), and the change in the work of separation by 0.05 eV on average (5% of the mean size, and at most 0.39 eV). Harder searches on other potentials found a form over 0.05 eV lower, in the bulk or at the boundary, in none of 40 random cases, and on the faces in 1 of 40. This sort missed its lab check, of segregation energies in metals. Differences between guests' enthalpies in one metal were off by 0.43 eV, or 139% of their measured size. The median of three of our higher-energy boundaries stood for a polycrystal. Ours is the lowest site's energy at 0 K, while a measurement is made hot, and averages over many sites."}, {"for": ["Cr", "Mn", "Fe"], "about": "r²SCAN relaxations, from a learned potential's search, with the other methods as single points on those structures, scaled to their own lattices. They're at 0 K, with one guest in a small periodic cell. In our tests on 14 cases in metals, twice the area moved the lowest segregation energy by 0.04 eV on average (6% of the mean size, and at most 0.20 eV), and the change in the work of separation by 0.05 eV on average (5% of the mean size, and at most 0.39 eV). Harder searches on other potentials found a form over 0.05 eV lower, in the bulk or at the boundary, in none of 40 random cases, and on the faces in 1 of 40. This sort missed its lab check, of segregation energies in metals. Differences between guests' enthalpies in one metal were off by 0.43 eV, or 139% of their measured size. The median of three of our higher-energy boundaries stood for a polycrystal. Ours is the lowest site's energy at 0 K, while a measurement is made hot, and averages over many sites."}], "members": [{"member": "H", "r²SCAN": -0.89, "PBEsol": -0.93, "RPBE": -0.83}, {"member": "Li", "r²SCAN": -0.56, "PBEsol": -0.44, "RPBE": -0.43}, {"member": "Be", "r²SCAN": -1.53, "PBEsol": -1.44, "RPBE": -1.45}, {"member": "B", "r²SCAN": -3.21, "PBEsol": -3.24, "RPBE": -3.0}, {"member": "C", "r²SCAN": -2.31, "PBEsol": -2.34, "RPBE": -2.1}, {"member": "N", "r²SCAN": -2.26, "PBEsol": -2.21, "RPBE": -2.06}, {"member": "O", "r²SCAN": -2.64, "PBEsol": -2.55, "RPBE": -2.42}, {"member": "F", "r²SCAN": -2.69, "PBEsol": -2.51, "RPBE": -2.45}, {"member": "Na", "r²SCAN": -1.09, "PBEsol": -0.89, "RPBE": -1.01}, {"member": "Mg", "r²SCAN": -0.64, "PBEsol": -0.52, "RPBE": -0.59}, {"member": "Al", "r²SCAN": -0.27, "PBEsol": -0.19, "RPBE": -0.25}, {"member": "Si", "r²SCAN": -1.4, "PBEsol": -1.27, "RPBE": -1.35}, {"member": "P", "r²SCAN": -2.47, "PBEsol": -2.29, "RPBE": -2.33}, {"member": "S", "r²SCAN": -2.7, "PBEsol": -2.45, "RPBE": -2.4}, {"member": "Cl", "r²SCAN": -2.71, "PBEsol": -2.35, "RPBE": -2.34}, {"member": "Ar", "r²SCAN": -2.25, "PBEsol": -1.79, "RPBE": -1.88}, {"member": "Ca", "r²SCAN": -1.54, "PBEsol": -1.29, "RPBE": -1.43}, {"member": "Sc", "r²SCAN": -0.61, "PBEsol": -0.46, "RPBE": -0.55}, {"member": "Ti", "r²SCAN": 0.04, "PBEsol": 0.06, "RPBE": 0.05}, {"member": "V", "r²SCAN": -0.02, "PBEsol": 0.0, "RPBE": 0.01}, {"member": "Cr", "r²SCAN": -0.48, "PBEsol": -0.5, "RPBE": -0.45}, {"member": "Mn", "r²SCAN": -0.46}, {"member": "Fe", "r²SCAN": -0.61, "PBEsol": -1.22, "RPBE": -0.94}, {"member": "Ni", "r²SCAN": -1.54, "PBEsol": -1.49, "RPBE": -1.37}, {"member": "Cu", "r²SCAN": -1.05, "PBEsol": -0.99, "RPBE": -0.9}, {"member": "Zn", "r²SCAN": -0.63, "PBEsol": -0.56, "RPBE": -0.52}, {"member": "Ga", "r²SCAN": -0.69, "PBEsol": -0.6, "RPBE": -0.61}, {"member": "Ge", "r²SCAN": -1.11, "PBEsol": -0.99, "RPBE": -1.01}, {"member": "As", "r²SCAN": -1.61, "PBEsol": -1.44, "RPBE": -1.48}, {"member": "Se", "r²SCAN": -1.87, "PBEsol": -1.6, "RPBE": -1.63}, {"member": "Br", "r²SCAN": -2.13, "PBEsol": -1.69, "RPBE": -1.8}, {"member": "Y", "r²SCAN": -1.54, "PBEsol": -1.38, "RPBE": -1.42}, {"member": "Zr", "r²SCAN": -0.75, "PBEsol": -0.66, "RPBE": -0.68}, {"member": "Nb", "r²SCAN": -0.23, "PBEsol": -0.2, "RPBE": -0.2}, {"member": "Ru", "r²SCAN": -0.97, "PBEsol": -0.92, "RPBE": -0.9}, {"member": "Rh", "r²SCAN": -1.2, "PBEsol": -1.13, "RPBE": -1.1}, {"member": "Pd", "r²SCAN": -1.07, "PBEsol": -0.99, "RPBE": -1.03}, {"member": "Ag", "r²SCAN": -1.2, "PBEsol": -1.08, "RPBE": -1.14}, {"member": "In", "r²SCAN": -1.12, "PBEsol": -1.02, "RPBE": -1.07}, {"member": "Sn", "r²SCAN": -0.92, "PBEsol": -0.86, "RPBE": -0.88}, {"member": "Sb", "r²SCAN": -0.77, "PBEsol": -0.73, "RPBE": -0.75}, {"member": "La", "r²SCAN": -2.09, "PBEsol": -1.87, "RPBE": -1.97}, {"member": "Hf", "r²SCAN": -0.57, "PBEsol": -0.51, "RPBE": -0.55}, {"member": "Ta", "r²SCAN": -0.13, "PBEsol": -0.13, "RPBE": -0.13}, {"member": "W", "r²SCAN": -0.01, "PBEsol": -0.01, "RPBE": -0.01}, {"member": "Re", "r²SCAN": -0.31, "PBEsol": -0.3, "RPBE": -0.29}, {"member": "Pt", "r²SCAN": -1.2, "PBEsol": -1.12, "RPBE": -1.12}, {"member": "Au", "r²SCAN": -1.36, "PBEsol": -1.27, "RPBE": -1.29}, {"member": "Pb", "r²SCAN": -1.49, "PBEsol": -1.4, "RPBE": -1.42}, {"member": "Bi", "r²SCAN": -1.48, "PBEsol": -1.42, "RPBE": -1.43}], "agreement": {"margin": 0.05, "PBEsol against r²SCAN": {"on_each_member's_sign": {"agree": 46, "disagree": 0, "too_close_to_tell": 3}, "on_each_pair's_order": {"agree": 1084, "disagree": 19, "too_close_to_tell": 73}, "mean_difference": 0.0959, "mean_absolute_difference_as_percent_of_the_mean_size": 9.9, "mean_absolute_difference_in_changes_between_members_as_percent_of_their_mean_size": 14.9}, "RPBE against r²SCAN": {"on_each_member's_sign": {"agree": 46, "disagree": 0, "too_close_to_tell": 3}, "on_each_pair's_order": {"agree": 1100, "disagree": 8, "too_close_to_tell": 68}, "mean_difference": 0.102, "mean_absolute_difference_as_percent_of_the_mean_size": 9.1, "mean_absolute_difference_in_changes_between_members_as_percent_of_their_mean_size": 12.3}}}, {"quantity": "change in the ideal work of separation, in eV for each guest, when the boundary is parted into two free faces, with the guest in its lowest form on or just under either face", "methods_and_checks": [{"for": ["H", "Li", "Be", "B", "C", "N", "O", "F", "Na", "Mg", "Al", "Si", "P", "S", "Cl", "Ar", "Ca", "Sc", "Ti", "V", "Ni", "Cu", "Zn", "Ga", "Ge", "As", "Se", "Br", "Y", "Zr", "Nb", "Ru", "Rh", "Pd", "Ag", "In", "Sn", "Sb", "La", "Hf", "Ta", "W", "Re", "Pt", "Au", "Pb", "Bi"], "about": "r²SCAN relaxations, from a learned potential's search, with the other methods as single points on those structures, scaled to their own lattices. They're at 0 K, with one guest in a small periodic cell. In our tests on 14 cases in metals, twice the area moved the lowest segregation energy by 0.04 eV on average (6% of the mean size, and at most 0.20 eV), and the change in the work of separation by 0.05 eV on average (5% of the mean size, and at most 0.39 eV). Harder searches on other potentials found a form over 0.05 eV lower, in the bulk or at the boundary, in none of 40 random cases, and on the faces in 1 of 40. This sort passed its lab check, of the sign of a guest's effect on cohesion in metals. Most of those measurements are loose, and the size of the change is unchecked."}, {"for": ["Cr", "Mn", "Fe"], "about": "r²SCAN relaxations, from a learned potential's search, with the other methods as single points on those structures, scaled to their own lattices. They're at 0 K, with one guest in a small periodic cell. In our tests on 14 cases in metals, twice the area moved the lowest segregation energy by 0.04 eV on average (6% of the mean size, and at most 0.20 eV), and the change in the work of separation by 0.05 eV on average (5% of the mean size, and at most 0.39 eV). Harder searches on other potentials found a form over 0.05 eV lower, in the bulk or at the boundary, in none of 40 random cases, and on the faces in 1 of 40. This sort passed its lab check, of the sign of a guest's effect on cohesion in metals. Most of those measurements are loose, and the size of the change is unchecked."}], "members": [{"member": "H", "r²SCAN": -0.72, "PBEsol": -0.59, "RPBE": -0.68}, {"member": "Li", "r²SCAN": -1.94, "PBEsol": -2.0, "RPBE": -1.77}, {"member": "Be", "r²SCAN": 0.0, "PBEsol": -0.01, "RPBE": 0.11}, {"member": "B", "r²SCAN": 0.21, "PBEsol": 0.32, "RPBE": 0.31}, {"member": "C", "r²SCAN": -0.2, "PBEsol": -0.07, "RPBE": -0.18}, {"member": "N", "r²SCAN": -0.89, "PBEsol": -0.72, "RPBE": -1.02}, {"member": "O", "r²SCAN": -2.23, "PBEsol": -2.18, "RPBE": -2.32}, {"member": "F", "r²SCAN": -3.27, "PBEsol": -3.29, "RPBE": -3.38}, {"member": "Na", "r²SCAN": -3.39, "PBEsol": -3.61, "RPBE": -3.27}, {"member": "Mg", "r²SCAN": -1.61, "PBEsol": -1.81, "RPBE": -1.51}, {"member": "Al", "r²SCAN": -0.98, "PBEsol": -1.1, "RPBE": -0.9}, {"member": "Si", "r²SCAN": -0.37, "PBEsol": -0.32, "RPBE": -0.27}, {"member": "P", "r²SCAN": -0.93, "PBEsol": -0.73, "RPBE": -0.8}, {"member": "S", "r²SCAN": -2.31, "PBEsol": -2.04, "RPBE": -2.18}, {"member": "Cl", "r²SCAN": -4.12, "PBEsol": -3.81, "RPBE": -4.1}, {"member": "Ar", "r²SCAN": -6.51, "PBEsol": -6.27, "RPBE": -6.62}, {"member": "Ca", "r²SCAN": -3.2, "PBEsol": -3.31, "RPBE": -3.03}, {"member": "Sc", "r²SCAN": -1.1, "PBEsol": -1.25, "RPBE": -1.02}, {"member": "Ti", "r²SCAN": -0.28, "PBEsol": -0.35, "RPBE": -0.26}, {"member": "V", "note": "Relaxed again without the guest, the host of the form that the cut leaves ends in another form, 0.25 eV below the clean parted cell in r²SCAN. The guest's energies there count from that host. If it takes that form only once the guest has gone, they're too high by as much.", "r²SCAN": -0.07, "PBEsol": -0.08, "RPBE": -0.09}, {"member": "Cr", "note": "Relaxed again without the guest, the host of the form that the cut leaves ends in another form, 0.25 eV below the clean parted cell in r²SCAN. The guest's energies there count from that host. If it takes that form only once the guest has gone, they're too high by as much.", "r²SCAN": -0.56, "PBEsol": 0.22, "RPBE": -0.06}, {"member": "Mn", "r²SCAN": -0.93}, {"member": "Fe", "r²SCAN": -0.44, "PBEsol": 0.24, "RPBE": -0.03}, {"member": "Ni", "r²SCAN": -0.1, "PBEsol": -0.11, "RPBE": -0.19}, {"member": "Cu", "r²SCAN": -0.71, "PBEsol": -0.74, "RPBE": -0.82}, {"member": "Zn", "r²SCAN": -1.23, "PBEsol": -1.3, "RPBE": -1.32}, {"member": "Ga", "r²SCAN": -1.16, "PBEsol": -1.22, "RPBE": -1.17}, {"member": "Ge", "r²SCAN": -1.27, "PBEsol": -1.22, "RPBE": -1.21}, {"member": "As", "r²SCAN": -1.9, "PBEsol": -1.75, "RPBE": -1.77}, {"member": "Se", "r²SCAN": -2.98, "PBEsol": -2.75, "RPBE": -2.82}, {"member": "Br", "r²SCAN": -4.78, "PBEsol": -4.4, "RPBE": -4.63}, {"member": "Y", "r²SCAN": -2.07, "PBEsol": -2.1, "RPBE": -1.9}, {"member": "Zr", "r²SCAN": -0.54, "PBEsol": -0.61, "RPBE": -0.45}, {"member": "Nb", "r²SCAN": 0.0, "PBEsol": -0.02, "RPBE": 0.01}, {"member": "Ru", "note": "Relaxed again without the guest, the host of the lowest form on the faces ends in another form, 0.25 eV below the clean parted cell in r²SCAN. The guest's energies there count from that host. If it takes that form only once the guest has gone, they're too high by as much.", "r²SCAN": -0.06, "PBEsol": -0.02, "RPBE": -0.09}, {"member": "Rh", "note": "Relaxed again without the guest, the host of the lowest form on the faces ends in another form, 0.25 eV below the clean parted cell in r²SCAN. The guest's energies there count from that host. If it takes that form only once the guest has gone, they're too high by as much.", "r²SCAN": -0.4, "PBEsol": -0.36, "RPBE": -0.45}, {"member": "Pd", "r²SCAN": -0.94, "PBEsol": -0.91, "RPBE": -0.96}, {"member": "Ag", "r²SCAN": -1.51, "PBEsol": -1.54, "RPBE": -1.6}, {"member": "In", "r²SCAN": -1.74, "PBEsol": -1.85, "RPBE": -1.77}, {"member": "Sn", "r²SCAN": -2.04, "PBEsol": -2.06, "RPBE": -1.97}, {"member": "Sb", "r²SCAN": -2.87, "PBEsol": -2.71, "RPBE": -2.7}, {"member": "La", "r²SCAN": -3.42, "PBEsol": -3.23, "RPBE": -3.15}, {"member": "Hf", "r²SCAN": -0.26, "PBEsol": -0.39, "RPBE": -0.24}, {"member": "Ta", "r²SCAN": 0.11, "PBEsol": 0.12, "RPBE": 0.12}, {"member": "W", "r²SCAN": 0.01, "PBEsol": 0.01, "RPBE": 0.01}, {"member": "Re", "r²SCAN": 0.19, "PBEsol": 0.19, "RPBE": 0.17}, {"member": "Pt", "note": "Relaxed again without the guest, the host of the lowest form on the faces ends in another form, 0.25 eV below the clean parted cell in r²SCAN. The guest's energies there count from that host. If it takes that form only once the guest has gone, they're too high by as much.", "r²SCAN": -0.69, "PBEsol": -0.65, "RPBE": -0.74}, {"member": "Au", "r²SCAN": -1.26, "PBEsol": -1.26, "RPBE": -1.36}, {"member": "Pb", "r²SCAN": -2.75, "PBEsol": -2.76, "RPBE": -2.72}, {"member": "Bi", "r²SCAN": -3.45, "PBEsol": -3.29, "RPBE": -3.28}], "agreement": {"margin": 0.05, "PBEsol against r²SCAN": {"on_each_member's_sign": {"agree": 43, "disagree": 2, "too_close_to_tell": 4}, "on_each_pair's_order": {"agree": 1087, "disagree": 31, "too_close_to_tell": 58}, "mean_difference": 0.062, "mean_absolute_difference_as_percent_of_the_mean_size": 8.4, "mean_absolute_difference_in_changes_between_members_as_percent_of_their_mean_size": 12.1}, "RPBE against r²SCAN": {"on_each_member's_sign": {"agree": 45, "disagree": 0, "too_close_to_tell": 4}, "on_each_pair's_order": {"agree": 1112, "disagree": 19, "too_close_to_tell": 45}, "mean_difference": 0.0543, "mean_absolute_difference_as_percent_of_the_mean_size": 6.7, "mean_absolute_difference_in_changes_between_members_as_percent_of_their_mean_size": 8.7}}}]}